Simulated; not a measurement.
{"formula": "FeNbTe5", "space_group": "P2_1/m", "property": "magnetic ground state among collinear orders", "method": {"name": "r²SCAN+rVV10", "program": "dft", "known_error": "On metals of V to Ni other than oxides and halides in our tests, it told rightly whether a magnet has a net moment or is an antiferromagnet in 82 of 96, made strong magnets' net moments 14% too large on average, and gave moments to 13 of 22 that have no magnetic order. Its competing phases and elements may have used any of our builds. Put on one zero, their energies agreed within 0.13 meV per atom in nine of ten, but about one magnetic run in fifty ended in another state."}, "notes": ["The moments are spins alone, and a site's is that within a sphere whose radius is about 0.4 of its atom's shortest bond.", "A label such as Te4 counts that element's sites, in the structure's order.", "The values with spin–orbit coupling rest on a further run, with no atom moved and the spins started along c. All the others leave it out.", "Plain r²SCAN's moments in the antiferromagnetic metals that we tested were about right where the measured ones are large, but 1 to 2 μB too high where those are about 2 μB or less. Plain r²SCAN also gives moments, small or large, to many metals that have no magnetic order."], "caution": "Some of these results are doubtful; see the notes after them.", "values": {"magnetic_order": "antiferromagnetic", "kind_of_order_is_decided_in_this_method": true, "net_moment_μB_per_formula_unit": 0.0, "site_moments_μB": {"Fe": [3.16, -3.16], "Nb": [0.05, -0.05], "Te4": [0.04, -0.04]}, "with_spin_orbit": {"sizes_of_spin_moments_μB": {"Fe": 3.15}}, "without_it_on_the_same_k_points": {"sizes_of_spin_moments_μB": {"Fe": 3.15}}, "list_of_orders": [{"order": "the ground state's order (spins opposed in half of the Fe–Fe pairs at 3.42 Å, half at 8.52 Å and half at 8.63 Å)", "energy_meV_per_magnetic_atom": -15.0}, {"order": "parallel spins", "energy_meV_per_magnetic_atom": 0}, {"order": "spins opposed in none of the Fe–Fe pairs at 3.42 Å, all at 8.52 Å and none at 8.63 Å", "energy_meV_per_magnetic_atom": 1.4}, {"order": "spins opposed in all of the Fe–Fe pairs at 3.42 Å, all at 8.52 Å and none at 8.63 Å", "energy_meV_per_magnetic_atom": 14.3}]}, "structure": {"cell": {"a": 9.921, "b": 3.718, "c": 11.208, "beta": 112.75}, "sites": [["Fe", "2e", 0.0483, 0.25, 0.4014], ["Nb", "2e", 0.7726, 0.25, 0.8738], ["Te", "2e", 0.0126, 0.25, 0.1331], ["Te", "2e", 0.1571, 0.25, 0.6562], ["Te", "2e", 0.3307, 0.25, 0.9859], ["Te", "2e", 0.4535, 0.25, 0.2577], ["Te", "2e", 0.7469, 0.25, 0.6016]], "relaxed_in": "r²SCAN+rVV10", "starting_structure": "a guess, made by putting other elements into a structure that a learned potential had relaxed, and scaling its cell"}, "ground_state": {"method": "r²SCAN+rVV10", "program": "dft", "energy_above_hull_meV_per_atom": 37}, "notes_on_the_results": {"notes": ["By their coarse meshes of k-points, the list's energies can be several meV off.", "Spins are opposed in half of the Fe–Fe pairs at 3.30 Å and in all at 3.72 Å. The spins form alternating (012) layers, 3.0 Å apart.", "This is the lowest state found from ten collinear starts. The list's distances and energies, per Fe, are from rougher runs with fewer k-points, on the structure relaxed from parallel spins. With the two compared states relaxed and with the full k-points, this state lies 34 meV per Fe below parallel spins. The list leaves out further states, from +21 up.", "By our own fit to the orders' energies, the couplings compete. So a non-collinear order, which this search leaves out, is likely to be lower.", "In its magnetic order, a distortion strains the crystal by up to 0.6% and shifts atoms by up to 0.08 Å, which is averaged out in the structure that is given."]}}